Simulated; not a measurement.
{"material": "Fm-3m HfO₂(111) on P-3m1 Ge₂Sb₂Te₅(0001)", "family": "junctions of semiconductors and insulators", "design": {"substrate": "Ge2Sb2Te5", "film": "HfO2 Fm-3m", "fit": 1}, "method": "One abrupt interface between two stoichiometric slabs in vacuum, at 0 K, with the film strained to the substrate. Indices are on the axes of each space group's standard setting. Each crystal was relaxed beforehand in r²SCAN+rVV10 in VASP. The learned potential PET-MAD ranked its faces and endings, and with D3 chose the arrangement, and but for magnetic metals and some other magnets set the film's thinning and inner displacements and each slab's far face, which DFT holds as they are. r²SCAN+rVV10 in our DFT code (PAW, 480 eV, dipole correction) relaxed up to 6 Å on each side of the interface, and the same atoms of each slab alone, for up to three pairs of endings. The values are those of the pair with the highest work of separation less the cost of its two cuts, which is the potential's less what the bare slabs gain in DFT. Band edges are those of the unstrained bulk crystals in HSE06, plus any spin–orbit shift from r²SCAN in VASP, lined up by the atoms' potentials in each slab's middle, and followed to the interface along any field there.", "check_against_measurements": {"summary": "The valence offsets were compared with published measurements on 103 pairs, whatever face was measured, and the conduction offsets on 40, many of them derived from measured gaps. They were 0.91 and 0.93 eV off (root mean square). Half of the valence offsets were within 0.38 eV, but 19 missed by over 1 eV, and the worst by 3.9 eV. Sorted afterwards, those with a face that is said to be made neutral by a partly filled plane, or with a warning of a field, did no better than predicting no change, and those with a gap of over 6 eV were about 1.2 eV off. The work and the dipole are unchecked. About a fifth of the library was added after this comparison: most of its magnets, ordered alloys and semimetals, every crystal of over 24 atoms, and those with Pr, Nd or a noble gas.", "properties": {"valence offset": {"bar": "missed, with a mean error in a change of 0.92 eV, against a bar of 0.35 and 1.76 for predicting no change", "least_change_taken_as_resolved": "0.95 eV"}, "conduction offset": {"bar": "missed, with a mean error in a change of 0.70 eV, against a bar of 0.35 and 1.42 for predicting no change", "least_change_taken_as_resolved": "0.95 eV"}}}, "known_limit": "Our DFT code often warns that a k-mesh, which is shifted off Γ, lacks the crystal's symmetry. For 107 bulk crystals with that warning, the HSE06 gaps were within 0.1 eV of VASP's. Its effect on the slabs is untested.", "warnings": ["Spin–orbit coupling may close or invert Ge₂Sb₂Te₅'s gap, which these edges don't allow for, so they may be out by a few tenths of an eV.", "Ge₂Sb₂Te₅ is a small ordered cell, which stands for a crystal whose mixed atoms are usually disordered. Its gap and band edges may differ from a random one's by a few tenths of an eV.", "Nothing tests how far the two crystals would react in time, or whether this interface could be grown. Other faces, endings or oxygen contents can give very different values."], "substrate": {"formula": "Ge2Sb2Te5", "space_group": "P-3m1", "lattice_lengths_A": [4.243, 4.243, 17.33], "face": "(0001)", "cells_in_the_ending": 1, "outer_planes_before_relaxing": "Te, Sb at 1.7 Å", "on_the_relaxed_bare_face": "each element's outermost atom lies at a depth of 0.0 Å for Te, 1.7 Å for Sb and 5.4 Å for Ge", "hse06_gap_eV": 0.33, "r2scan_rvv10_gap_without_spin_orbit_coupling_eV": 0.37, "spin_orbit_coupling_included": true, "bare_ionisation_energy_eV": 4.66, "bare_electron_affinity_eV": 4.33}, "film": {"formula": "HfO2", "space_group": "Fm-3m", "lattice_lengths_A": [5.038, 5.038, 5.038], "face": "(111)", "cells_in_the_ending": 1, "outer_planes_before_relaxing": "O, Hf at 0.7 Å, O at 1.5 Å, O at 2.9 Å", "on_the_relaxed_bare_face": "each element's outermost atom lies at a depth of 0.0 Å for O and 0.9 Å for Hf", "note": "The lattice lengths are the unstrained crystal's, and the bare levels the strained film's.", "hse06_gap_eV": 5.43, "r2scan_rvv10_gap_without_spin_orbit_coupling_eV": 4.29, "spin_orbit_coupling_included": true, "bare_ionisation_energy_eV": 7.73, "bare_electron_affinity_eV": 2.3}, "fit": "4 cells of HfO₂(111) on 3 of Ge₂Sb₂Te₅(0001), with [1-10] along [1-100], in 46.8 Å² and 138 atoms; the film is strained by +3.2% and +3.2% in the plane and −3.4% along its normal", "values": {"valence_offset_eV": -2.79, "conduction_offset_eV": 2.31, "work_of_separation_J_per_m2": 0.4, "shortest_distance_across_A": 2.91, "interface_dipole_eV": 0.28, "alignment": "straddling (type I), with the lower conduction edge in Ge₂Sb₂Te₅ and the higher valence edge in Ge₂Sb₂Te₅"}, "standard_errors": {}, "definitions": {"valence_offset_eV": "The film's valence edge less the substrate's.", "conduction_offset_eV": "The film's conduction edge less the substrate's.", "work_of_separation_J_per_m2": "The energy to part the interface into two relaxed slabs, with the film still strained.", "shortest_distance_across_A": "The shortest distance between an atom of the substrate and one of the film.", "interface_dipole_eV": "How far joining raises the film's levels against the substrate's, from where a common vacuum level puts them."}, "search": ["the learned potential PET-MAD, with D3's dispersion, relaxed 32 placings, and has a work of separation of 0.40 J/m² for this one", "Ge₂Sb₂Te₅ ends, before relaxing and in one cell of its face, in Te, Sb at 1.7 Å", "HfO₂ ends, before relaxing and in one cell of its face, in O, Hf at 0.7 Å, O at 1.5 Å, O at 2.9 Å"], "other_endings": [], "bonding": "shortest distance across 2.91 Å (O–Te, the film's atom first); contacts within 1.17 times their covalent radii and 0.7 Å of both atoms' shortest: Hf–Te 4.3 per nm² at 3.38–3.65 Å", "structure": {"cell_A": [[0.0, 7.35, 0.0], [-6.365, -3.675, 0.0], [0.0, 0.0, 67.2]], "symbols": "Te Sb Te Ge Te Ge Te Sb Te Te Sb Te Ge Te Ge Te Sb Te Te Sb Te Ge Te Ge Te Sb Te Te Sb Te Ge Te Ge Te Sb Te Te Sb Te Ge Te Ge Te Sb Te Te Sb Te Ge Te Ge Te Sb Te O Hf O O Hf O O Hf O O Hf O O Hf O O Hf O O Hf O O Hf O O Hf O O Hf O O Hf O O Hf O O Hf O O Hf O O Hf O O Hf O O Hf O O Hf O O Hf O O Hf O O Hf O O Hf O O Hf O O Hf O O Hf O O Hf O O Hf O O Hf O", "substrate_atoms": 54, "positions_from_the_learned_potential_A": [[-2.12, 1.23, 7.37], [-4.24, 0.0, 9.07], [-4.24, 2.45, 11.09], [-2.12, 1.22, 12.75], [-4.24, -0.0, 14.47], [-4.24, 2.45, 16.19], [-2.12, 1.22, 17.84], [-4.24, -0.0, 19.87], [-4.24, 2.45, 21.58], [-2.12, 1.22, 24.69], [-4.24, -0.0, 26.39], [-4.24, 2.45, 28.42], [-2.12, 1.22, 30.08], [-4.24, -0.0, 31.8], [-4.24, 2.45, 33.52], [-2.18, 1.19, 35.15], [-4.24, -0.02, 37.19], [-4.22, 2.54, 38.8], [-4.24, -2.45, 7.37], [-6.36, -3.67, 9.07], [-6.36, -1.22, 11.09], [-4.24, -2.45, 12.75], [0.0, 0.0, 14.47], [0.0, 2.45, 16.19], [-4.24, -2.45, 17.84], [0.0, 0.0, 19.87], [0.0, 2.45, 21.58], [-4.24, -2.45, 24.69], [0.0, 0.0, 26.39], [0.0, 2.45, 28.42], [-4.24, -2.45, 30.08], [0.0, 0.0, 31.8], [0.0, 2.45, 33.52], [-4.26, -2.42, 35.16], [-0.01, 0.0, 37.19], [-0.11, 2.45, 38.92], [-6.36, 1.23, 7.37], [-2.12, 3.68, 9.07], [-2.12, -1.22, 11.09], [-6.36, 1.22, 12.75], [-2.12, 3.67, 14.47], [-2.12, 6.12, 16.19], [-6.36, 1.22, 17.84], [-2.12, 3.67, 19.87], [-2.12, 6.12, 21.58], [-6.36, 1.22, 24.69], [-2.12, 3.67, 26.39], [-2.12, 6.12, 28.42], [-6.36, 1.22, 30.08], [-2.12, 3.67, 31.8], [-2.12, 6.12, 33.52], [-6.31, 1.23, 35.18], [-2.08, 3.7, 37.21], [-2.05, 6.04, 38.92], [-3.25, 1.78, 59.83], [-4.31, -0.07, 59.1], [-2.19, -0.06, 58.42], [-4.31, -0.06, 57.02], [-2.19, -0.06, 56.32], [-3.25, 1.78, 55.65], [-2.19, -0.06, 54.17], [-3.25, 1.78, 53.5], [-4.31, -0.06, 52.82], [-3.25, 1.78, 51.36], [-4.31, -0.06, 50.69], [-2.19, -0.06, 50.01], [-4.31, -0.06, 48.55], [-2.19, -0.06, 47.87], [-3.25, 1.78, 47.2], [-2.21, -0.13, 45.68], [-3.24, 1.63, 45.15], [-4.5, -0.06, 44.41], [-3.35, 1.84, 43.13], [-4.29, -0.12, 42.22], [-2.7, 0.57, 41.1], [-3.25, 5.45, 59.83], [-4.31, 3.61, 59.1], [-2.19, 3.62, 58.42], [-4.31, 3.61, 57.02], [-2.19, 3.62, 56.32], [-3.25, 5.45, 55.65], [-2.19, 3.62, 54.17], [-3.25, 5.45, 53.5], [-4.31, 3.62, 52.82], [-3.25, 5.45, 51.36], [-4.31, 3.62, 50.69], [-2.19, 3.62, 50.01], [-4.31, 3.62, 48.55], [-2.19, 3.62, 47.87], [-3.25, 5.45, 47.2], [-2.34, 3.62, 45.63], [-3.35, -1.9, 45.04], [-4.53, 4.0, 44.0], [-2.84, -1.35, 43.08], [-4.47, 3.56, 42.06], [-2.38, 3.69, 41.63], [-0.06, 3.62, 59.83], [-1.13, 1.77, 59.1], [-5.37, -1.9, 58.42], [-1.13, 1.78, 57.02], [-5.38, -1.9, 56.32], [-0.07, 3.61, 55.65], [-5.37, -1.9, 54.17], [-0.07, 3.62, 53.5], [-1.13, 1.78, 52.82], [-0.07, 3.62, 51.36], [-1.13, 1.78, 50.69], [-5.37, -1.9, 50.01], [-1.13, 1.78, 48.55], [-5.37, -1.9, 47.87], [-0.07, 3.62, 47.2], [-5.36, -1.95, 45.78], [-0.13, 3.44, 45.01], [-1.14, 1.74, 44.41], [-0.12, 3.38, 42.78], [-1.53, 1.75, 42.25], [-4.8, -1.92, 41.38], [-0.06, 7.29, 59.83], [-1.13, 5.45, 59.1], [-5.37, 1.78, 58.42], [-1.13, 5.45, 57.02], [-5.38, 1.78, 56.32], [-0.07, 7.29, 55.65], [-5.37, 1.78, 54.17], [-0.07, 7.29, 53.5], [-1.13, 5.45, 52.82], [-0.07, 7.29, 51.36], [-1.13, 5.45, 50.69], [-5.37, 1.78, 50.01], [-1.13, 5.45, 48.55], [-5.37, 1.78, 47.87], [-0.07, 7.29, 47.2], [-5.17, 2.05, 45.75], [-0.03, 7.26, 45.01], [-0.79, 5.32, 44.36], [-0.37, -0.01, 42.65], [-1.03, 5.24, 42.33], [-5.43, 1.72, 41.57]], "relaxed_positions_A": [[-2.12, 1.23, 7.37], [-4.24, 0.0, 9.07], [-4.24, 2.45, 11.09], [-2.12, 1.22, 12.75], [-4.24, 0.0, 14.47], [-4.24, 2.45, 16.19], [-2.12, 1.22, 17.84], [-4.24, 0.0, 19.87], [-4.24, 2.45, 21.58], [-2.12, 1.22, 24.69], [-4.24, 0.0, 26.39], [-4.24, 2.45, 28.42], [-2.12, 1.22, 30.08], [-4.24, 0.0, 31.8], [-4.24, 2.45, 33.52], [-2.16, 1.19, 35.17], [-4.23, -0.01, 37.13], [-4.21, 2.53, 38.84], [-4.24, -2.45, 7.37], [-6.36, -3.67, 9.07], [-6.36, -1.22, 11.09], [-4.24, -2.45, 12.75], [0.0, 0.0, 14.47], [0.0, 2.45, 16.19], [-4.24, -2.45, 17.84], [0.0, 0.0, 19.87], [0.0, 2.45, 21.58], [-4.24, -2.45, 24.69], [0.0, 0.0, 26.39], [0.0, 2.45, 28.42], [-4.24, -2.45, 30.08], [0.0, 0.0, 31.8], [0.0, 2.45, 33.52], [-4.27, -2.41, 35.18], [-0.0, 0.0, 37.25], [-0.1, 2.46, 38.95], [-6.36, 1.23, 7.37], [-2.12, 3.68, 9.07], [-2.12, -1.22, 11.09], [-6.36, 1.22, 12.75], [-2.12, 3.67, 14.47], [-2.12, 6.12, 16.19], [-6.36, 1.22, 17.84], [-2.12, 3.67, 19.87], [-2.12, 6.12, 21.58], [-6.36, 1.22, 24.69], [-2.12, 3.67, 26.39], [-2.12, 6.12, 28.42], [-6.36, 1.22, 30.08], [-2.12, 3.67, 31.8], [-2.12, 6.12, 33.52], [-6.31, 1.23, 35.2], [-2.08, 3.71, 37.25], [-2.06, 6.05, 38.96], [-3.25, 1.77, 59.83], [-4.31, -0.07, 59.1], [-2.19, -0.06, 58.41], [-4.31, -0.06, 57.02], [-2.19, -0.06, 56.32], [-3.25, 1.77, 55.65], [-2.19, -0.06, 54.17], [-3.25, 1.77, 53.49], [-4.31, -0.06, 52.82], [-3.25, 1.77, 51.36], [-4.31, -0.06, 50.68], [-2.19, -0.06, 50.01], [-4.31, -0.06, 48.54], [-2.19, -0.06, 47.87], [-3.25, 1.77, 47.2], [-2.21, -0.13, 45.69], [-3.24, 1.62, 45.14], [-4.49, -0.06, 44.42], [-3.34, 1.83, 43.12], [-4.29, -0.12, 42.21], [-2.69, 0.56, 41.11], [-3.25, 5.45, 59.83], [-4.31, 3.6, 59.1], [-2.19, 3.61, 58.41], [-4.31, 3.61, 57.02], [-2.19, 3.61, 56.32], [-3.25, 5.45, 55.65], [-2.19, 3.61, 54.17], [-3.25, 5.45, 53.49], [-4.31, 3.61, 52.82], [-3.25, 5.45, 51.36], [-4.31, 3.61, 50.68], [-2.19, 3.61, 50.01], [-4.31, 3.61, 48.54], [-2.19, 3.61, 47.87], [-3.25, 5.45, 47.2], [-2.33, 3.61, 45.64], [-3.34, -1.91, 45.03], [-4.51, 3.97, 44.01], [-2.83, -1.34, 43.09], [-4.47, 3.55, 42.06], [-2.38, 3.7, 41.66], [-0.06, 3.61, 59.83], [-1.13, 1.77, 59.1], [-5.37, -1.9, 58.41], [-1.13, 1.77, 57.02], [-5.38, -1.9, 56.32], [-0.06, 3.61, 55.65], [-5.37, -1.9, 54.17], [-0.06, 3.61, 53.49], [-1.13, 1.77, 52.82], [-0.07, 3.61, 51.36], [-1.12, 1.77, 50.68], [-5.37, -1.9, 50.01], [-1.13, 1.77, 48.54], [-5.37, -1.9, 47.87], [-0.07, 3.61, 47.2], [-5.36, -1.96, 45.78], [-0.13, 3.44, 45.0], [-1.13, 1.72, 44.42], [-0.13, 3.38, 42.8], [-1.52, 1.75, 42.25], [-4.82, -1.93, 41.42], [-0.06, 7.29, 59.83], [-1.13, 5.44, 59.1], [-5.37, 1.77, 58.41], [-1.13, 5.45, 57.02], [-5.38, 1.77, 56.32], [-0.06, 7.28, 55.65], [-5.37, 1.77, 54.17], [-0.06, 7.29, 53.49], [-1.13, 5.45, 52.82], [-0.07, 7.29, 51.36], [-1.12, 5.45, 50.68], [-5.37, 1.77, 50.01], [-1.13, 5.45, 48.54], [-5.37, 1.77, 47.87], [-0.07, 7.29, 47.2], [-5.18, 2.04, 45.76], [-0.02, 7.25, 44.98], [-0.81, 5.31, 44.38], [-0.37, -0.03, 42.68], [-1.03, 5.24, 42.33], [-5.43, 1.71, 41.6]], "largest_force_eV_per_A": 0.016}, "run_times": ["structure search with the learned potential PET-MAD and D3 (138 atoms): 372 s on 16 vCPUs (Intel Xeon).", "r²SCAN+rVV10 potentials and edges of a bulk crystal in our DFT code, 2 runs (3 to 9 atoms): 7 to 9 s each on 16 vCPUs (AMD EPYC, Intel Xeon).", "HSE06 band edges of a bulk crystal in our DFT code, 2 runs (3 to 9 atoms): 8 to 17 s each on 16 vCPUs (AMD EPYC, Intel Xeon).", "r²SCAN+rVV10 relaxation of a slab in our DFT code, 3 runs (54 to 138 atoms): 77 to 1,254 s each on 16 vCPUs (AMD EPYC, Intel Xeon).", "r²SCAN+rVV10 single point of a slab in our DFT code, 3 runs (54 to 138 atoms): 66 to 364 s each on 16 vCPUs (AMD EPYC)."]}